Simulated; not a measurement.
{"material": "Cmcm KCuO₂(110) on Cmcm BaPdS₂(110)", "family": "junctions of semiconductors and insulators", "design": {"substrate": "BaPdS2", "film": "KCuO2", "fit": 1}, "method": "One abrupt interface between two stoichiometric slabs in vacuum, at 0 K, with the film strained to the substrate. Indices are on the axes of each space group's standard setting. Each crystal was relaxed beforehand in r²SCAN+rVV10 in VASP. The learned potential PET-MAD ranked its faces and endings, and with D3 chose the arrangement, and but for magnetic metals and some other magnets set the film's thinning and inner displacements and each slab's far face, which DFT holds as they are. r²SCAN+rVV10 in our DFT code (PAW, 480 eV, dipole correction) relaxed up to 6 Å on each side of the interface, and the same atoms of each slab alone, for up to three pairs of endings. The values are those of the pair with the highest work of separation less the cost of its two cuts, which is the potential's less what the bare slabs gain in DFT. Band edges are those of the unstrained bulk crystals in HSE06, plus any spin–orbit shift from r²SCAN in VASP, lined up by the atoms' potentials in each slab's middle, and followed to the interface along any field there.", "check_against_measurements": {"summary": "The valence offsets were compared with published measurements on 103 pairs, whatever face was measured, and the conduction offsets on 40, many of them derived from measured gaps. They were 0.91 and 0.93 eV off (root mean square). Half of the valence offsets were within 0.38 eV, but 19 missed by over 1 eV, and the worst by 3.9 eV. Sorted afterwards, those with a face that is said to be made neutral by a partly filled plane, or with a warning of a field, did no better than predicting no change, and those with a gap of over 6 eV were about 1.2 eV off. The work and the dipole are unchecked. About a fifth of the library was added after this comparison: most of its magnets, ordered alloys and semimetals, every crystal of over 24 atoms, and those with Pr, Nd or a noble gas.", "properties": {"valence offset": {"bar": "missed, with a mean error in a change of 0.92 eV, against a bar of 0.35 and 1.76 for predicting no change", "least_change_taken_as_resolved": "0.95 eV"}, "conduction offset": {"bar": "missed, with a mean error in a change of 0.70 eV, against a bar of 0.35 and 1.42 for predicting no change", "least_change_taken_as_resolved": "0.95 eV"}}}, "known_limit": "Our DFT code often warns that a k-mesh, which is shifted off Γ, lacks the crystal's symmetry. For 107 bulk crystals with that warning, the HSE06 gaps were within 0.1 eV of VASP's. Its effect on the slabs is untested.", "warnings": ["Nothing tests how far the two crystals would react in time, or whether this interface could be grown. Other faces, endings or oxygen contents can give very different values."], "substrate": {"formula": "BaPdS2", "space_group": "Cmcm", "lattice_lengths_A": [6.777, 10.667, 5.605], "face": "(110)", "cells_in_the_ending": 1, "outer_planes_before_relaxing": "BaS, S at 1.2 Å, Pd₂ at 2.0 Å, S at 2.8 Å", "on_the_relaxed_bare_face": "each element's outermost atom lies at a depth of 0.0 Å for S, 0.2 Å for Ba and 1.9 Å for Pd", "hse06_gap_eV": 1.2, "r2scan_rvv10_gap_without_spin_orbit_coupling_eV": 0.33, "spin_orbit_coupling_included": true, "bare_ionisation_energy_eV": 4.14, "bare_electron_affinity_eV": 2.94}, "film": {"formula": "KCuO2", "space_group": "Cmcm", "lattice_lengths_A": [4.301, 11.591, 5.406], "face": "(110)", "cells_in_the_ending": 1, "outer_planes_before_relaxing": "K, O₂ at 0.8 Å, Cu₂ at 1.2 Å, O₂ at 1.6 Å", "on_the_relaxed_bare_face": "each element's outermost atom lies at a depth of 0.0 Å for K, 0.7 Å for O and 1.0 Å for Cu", "note": "The lattice lengths are the unstrained crystal's, and the bare levels the strained film's.", "hse06_gap_eV": 2.94, "r2scan_rvv10_gap_without_spin_orbit_coupling_eV": 1.23, "spin_orbit_coupling_included": true, "bare_ionisation_energy_eV": 5.33, "bare_electron_affinity_eV": 2.39}, "fit": "1 cell of KCuO₂(110) on 1 of BaPdS₂(110), with [001] along [001], in 35.4 Å² and 80 atoms; the film is strained by +3.7% and +2.2% in the plane and −5.3% along its normal", "values": {"valence_offset_eV": -1.54, "conduction_offset_eV": 0.21, "work_of_separation_J_per_m2": 0.9, "shortest_distance_across_A": 2.76, "interface_dipole_eV": -0.35, "alignment": "straddling (type I), with the lower conduction edge in BaPdS₂ and the higher valence edge in BaPdS₂"}, "standard_errors": {}, "definitions": {"valence_offset_eV": "The film's valence edge less the substrate's.", "conduction_offset_eV": "The film's conduction edge less the substrate's.", "work_of_separation_J_per_m2": "The energy to part the interface into two relaxed slabs, with the film still strained.", "shortest_distance_across_A": "The shortest distance between an atom of the substrate and one of the film.", "interface_dipole_eV": "How far joining raises the film's levels against the substrate's, from where a common vacuum level puts them."}, "search": ["the learned potential PET-MAD, with D3's dispersion, relaxed 32 placings, and has a work of separation of 0.95 J/m² for this one", "BaPdS₂ ends, before relaxing and in one cell of its face, in BaS, S at 1.2 Å, Pd₂ at 2.0 Å, S at 2.8 Å", "KCuO₂ ends, before relaxing and in one cell of its face, in K, O₂ at 0.8 Å, Cu₂ at 1.2 Å, O₂ at 1.6 Å"], "other_endings": [], "bonding": "shortest distance across 2.76 Å (O–Ba, the film's atom first); contacts within 1.17 times their covalent radii and 0.7 Å of both atoms' shortest: O–Ba 5.6 per nm² at 2.76 Å, Cu–Ba 2.8 per nm² at 3.05 Å, K–S 8.5 per nm² at 3.25–3.43 Å, K–Pd 5.6 per nm² at 3.76 Å", "structure": {"cell_A": [[5.605, 0.0, 0.0], [0.0, 6.319, 0.0], [0.0, 0.0, 57.6]], "symbols": "Ba S S Pd Pd S S Ba Ba S S Pd Pd S S Ba Ba S S Pd Pd S S Ba Ba S S Pd Pd S S Ba K O O Cu Cu O O K K O O Cu Cu O O K K O O Cu Cu O O K K O O Cu Cu O O K K O O Cu Cu O O K K O O Cu Cu O O K", "substrate_atoms": 32, "positions_from_the_learned_potential_A": [[4.21, 1.13, 6.97], [4.2, 4.35, 6.76], [1.4, 6.27, 7.8], [2.8, 4.51, 8.65], [0.01, 4.5, 8.64], [4.21, 2.8, 9.51], [1.4, 4.59, 10.59], [1.4, 1.38, 10.7], [4.2, 4.12, 12.4], [4.2, 0.94, 12.49], [1.4, 2.68, 13.59], [2.8, 0.95, 14.4], [0.0, 0.95, 14.4], [4.2, 5.54, 15.21], [1.4, 0.96, 16.31], [1.4, 4.1, 16.4], [4.2, 0.49, 18.12], [4.2, 3.63, 18.21], [1.4, 5.36, 19.31], [2.8, 3.63, 20.12], [0.0, 3.63, 20.12], [4.2, 1.9, 20.93], [1.4, 3.64, 22.03], [1.4, 0.46, 22.12], [4.21, 3.15, 23.89], [4.21, 6.27, 23.88], [1.41, 1.76, 24.98], [2.81, 0.04, 25.83], [0.0, 0.03, 25.82], [4.21, 4.66, 26.72], [1.41, 0.13, 27.7], [1.41, 3.32, 27.68], [1.42, 5.51, 50.84], [5.6, 3.46, 50.08], [2.83, 3.46, 50.08], [1.42, 2.31, 49.84], [4.22, 2.28, 49.84], [0.03, 1.13, 49.56], [2.8, 1.13, 49.56], [4.22, 5.35, 48.68], [1.42, 1.09, 46.99], [5.6, 5.24, 46.31], [2.84, 5.24, 46.31], [1.42, 4.17, 45.85], [4.22, 4.12, 45.82], [0.04, 3.06, 45.35], [2.79, 3.06, 45.35], [4.22, 0.84, 44.79], [1.42, 2.67, 43.05], [5.6, 0.45, 42.5], [2.84, 0.45, 42.49], [1.42, 5.7, 42.03], [4.22, 5.65, 42.0], [0.04, 4.59, 41.53], [2.79, 4.59, 41.53], [4.22, 2.37, 40.97], [1.42, 4.2, 39.24], [5.6, 1.98, 38.68], [2.84, 1.98, 38.68], [1.42, 0.91, 38.21], [4.22, 0.86, 38.18], [0.04, 6.12, 37.71], [2.79, 6.12, 37.71], [4.22, 3.9, 37.16], [1.42, 5.73, 35.42], [5.6, 3.51, 34.86], [2.84, 3.51, 34.86], [1.42, 2.44, 34.39], [4.22, 2.39, 34.37], [0.04, 1.32, 33.9], [2.79, 1.32, 33.9], [4.22, 5.45, 33.39], [1.41, 1.0, 31.57], [5.58, 5.13, 31.05], [2.85, 5.13, 31.05], [1.41, 4.06, 30.62], [4.21, 4.02, 30.52], [0.05, 2.96, 30.01], [2.78, 2.96, 30.01], [4.22, 0.66, 29.36]], "relaxed_positions_A": [[4.21, 1.13, 6.97], [4.2, 4.35, 6.76], [1.4, 6.27, 7.8], [2.8, 4.51, 8.65], [0.01, 4.5, 8.64], [4.21, 2.8, 9.51], [1.4, 4.59, 10.59], [1.4, 1.38, 10.7], [4.2, 4.12, 12.4], [4.2, 0.94, 12.49], [1.4, 2.68, 13.59], [2.8, 0.95, 14.4], [0.0, 0.95, 14.4], [4.2, 5.54, 15.21], [1.4, 0.96, 16.31], [1.4, 4.1, 16.4], [4.2, 0.49, 18.12], [4.2, 3.63, 18.21], [1.4, 5.36, 19.31], [2.8, 3.63, 20.12], [0.0, 3.63, 20.12], [4.2, 1.9, 20.93], [1.4, 3.64, 22.03], [1.4, 0.46, 22.12], [4.21, 3.17, 23.88], [4.21, 6.29, 23.94], [1.41, 1.73, 24.99], [2.81, 0.03, 25.87], [0.0, 0.03, 25.87], [4.21, 4.66, 26.76], [1.41, 0.12, 27.75], [1.41, 3.31, 27.66], [1.41, 5.54, 50.8], [5.6, 3.49, 50.05], [2.83, 3.49, 50.05], [1.41, 2.35, 49.81], [4.22, 2.32, 49.8], [0.03, 1.17, 49.53], [2.8, 1.17, 49.53], [4.22, 5.38, 48.64], [1.41, 1.12, 46.95], [5.59, 5.27, 46.28], [2.84, 5.27, 46.28], [1.42, 4.21, 45.81], [4.22, 4.16, 45.78], [0.04, 3.09, 45.32], [2.79, 3.09, 45.31], [4.22, 0.87, 44.76], [1.41, 2.7, 43.02], [5.59, 0.48, 42.46], [2.84, 0.48, 42.46], [1.42, 5.74, 42.0], [4.22, 5.69, 41.97], [0.04, 4.62, 41.5], [2.79, 4.62, 41.49], [4.22, 2.4, 40.94], [1.41, 4.23, 39.2], [5.59, 2.01, 38.64], [2.84, 2.01, 38.64], [1.42, 0.95, 38.18], [4.22, 0.9, 38.15], [0.04, 6.15, 37.68], [2.79, 6.15, 37.68], [4.22, 3.93, 37.12], [1.41, 5.76, 35.38], [5.59, 3.54, 34.82], [2.84, 3.54, 34.82], [1.42, 2.48, 34.36], [4.22, 2.43, 34.33], [0.04, 1.35, 33.88], [2.79, 1.36, 33.87], [4.22, 5.49, 33.36], [1.41, 0.99, 31.52], [5.58, 5.1, 31.07], [2.85, 5.1, 31.07], [1.41, 4.04, 30.62], [4.21, 3.99, 30.53], [0.04, 2.94, 30.02], [2.78, 2.94, 30.02], [4.21, 0.62, 29.31]], "largest_force_eV_per_A": 0.012}, "notes_on_the_results": {"warnings": ["In the slab of KCuO₂, the elements' potentials have shifted from the bulk's by amounts that differ by 0.26 eV, and their mean places its edges."]}, "run_times": ["structure search with the learned potential PET-MAD and D3 (80 atoms): 153 s on 16 vCPUs (AMD EPYC).", "r²SCAN+rVV10 potentials and edges of a bulk crystal in our DFT code, 2 runs (8 atoms): 5 to 9 s each on 16 vCPUs (AMD EPYC, Intel Xeon).", "HSE06 band edges of a bulk crystal in our DFT code, 2 runs (8 atoms): 12 s each on 16 vCPUs (AMD EPYC).", "r²SCAN+rVV10 relaxation of a slab in our DFT code, 3 runs (32 to 80 atoms): 45 to 534 s each on 16 vCPUs (AMD EPYC, Intel Xeon).", "r²SCAN+rVV10 single point of a slab in our DFT code, 3 runs (32 to 80 atoms): 42 to 115 s each on 16 vCPUs (Intel Xeon)."]}